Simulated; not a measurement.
{"formula": "Cs2NbAt2Br4", "space_group": "I4/mmm", "property": "orbital make-up of the electronic states", "method": {"name": "r²SCAN+rVV10, with Löwdin's projections of the states", "program": "our DFT code", "known_error": "In our tests on 61 crystals, our DFT code and VASP agreed within 0.05 eV on a centre and 1 point on a share nine times in ten, but another choice of orbitals often changes a share by 10 to 60% of itself, and typically moves a centre by 0.1 eV, or by 0.3 for an early metal's d and 0.7 for a metal's p."}, "notes": ["Our DFT code projects the states on free atoms' orbitals, made orthogonal by Löwdin's method, and our own script averages over energy, so counts and shares are approximate.", "A shell's centre is the mean energy of the middle 80% of its filled states, over all its element's atoms, and its marks are the means around their 10% and 90% points. Its count includes its share of the bonds, so a formally empty shell has one too.", "Energies are from the valence-band top, and states are counted down to −17 eV. A shell may have gaps between its marks, so its centre is a mean and needn't be a level. Weight in a distant band can pull a mark far out, and the centre too.", "The shares of the highest filled and the lowest empty state are means over any states that are degenerate with them. Those within 0.3 eV can differ, since a flatter band nearby can outweigh that state.", "The rest of the states lies in shells that aren't named, such as most elements' outer s, or in no orbital, as between the atoms. Most metals' empty p shells aren't projected on, so their neighbours' counts and shares take in part of that weight.", "The empty d shell of Cs isn't projected on, so the other atoms' shares take in part of that weight.", "These states are calculated without spin–orbit coupling, which would split At 6p, Br 4p and Cs 5p, and could mix or swap the make-up of the band edges.", "The remaining notes are on the crystal's structure and ground state.", "Nearly all the compounds of At from which the hull is built are copies of like elements' compounds, so a missing competing phase is likelier than usual.", "Spin–orbit coupling, left out unless a result names it, is strong in At. In our r²SCAN tests it raised four astatides' formation energies by 0.2 eV per At atom, lowered KAtF₄'s by as much, and narrowed the astatides' gaps by up to 0.9 eV.", "Without a U, the gap in r²SCAN+rVV10 of a compound with moments on an open d shell can be several times too narrow.", "r²SCAN+rVV10 can choose the wrong magnetic order, or give one to a crystal that really has none."], "caution": "The crystal's structure or ground state is in some doubt; see the notes after the results.", "values": {"filled_shells": {"Cs 5p": {"electrons_per_atom": 6.0, "centre_eV": -8.56, "lower_mark_eV": -8.6, "upper_mark_eV": -8.5}, "Nb 4d": {"electrons_per_atom": 3.7, "centre_eV": null, "lower_mark_eV": null, "upper_mark_eV": -0.4}, "At 6p": {"electrons_per_atom": 5.3, "centre_eV": -2.14, "lower_mark_eV": -3.9, "upper_mark_eV": -1.4}, "Br 4p": {"electrons_per_atom": 5.4, "centre_eV": -3.46, "lower_mark_eV": -4.7, "upper_mark_eV": -2.0}}, "shares_within_0.3_eV_of_the_valence_band_top_percent": {"Nb 4d": 60, "At 6p": 22, "Br 4p": 15, "the rest": 3}, "shares_within_0.3_eV_of_the_conduction_band_bottom_percent": {"Nb 4d": 72, "Br 4p": 16, "At 6p": 7, "the rest": 4}, "shares_of_the_highest_filled_state_percent": {"Nb 4d": 57, "At 6p": 26, "Br 4p": 16, "the rest": 2}, "shares_of_the_lowest_empty_state_percent": {"Nb 4d": 76, "Br 4p": 13, "At 6p": 8, "the rest": 3}, "other_spins_edge_below_the_valence_band_top_eV": 1.06, "other_spins_edge_above_the_conduction_band_bottom_eV": 0.49, "top_and_bottom_have_opposite_spins": false}, "structure": {"cell": {"a": 7.938, "c": 10.927}, "sites": [["Cs", "4d", 0, 0.5, 0.25], ["Nb", "2a", 0, 0, 0], ["At", "4e", 0, 0, 0.267], ["Br", "8h", 0.2296, 0.2296, 0]], "relaxed_in": "r²SCAN+rVV10", "starting_structure": "a guess, made by putting other elements into another crystal's structure, with its cell estimated from like compounds, by learned potentials and a fit to DFT's volumes"}, "ground_state": {"method": "r²SCAN+rVV10", "program": "our DFT code", "energy_above_hull_meV_per_atom": 11, "magnetic_order": "ferromagnetic", "kind_of_order_is_decided_in_this_method": false}, "notes_on_the_results": {"notes": ["Part of Nb 4d lies far down, among the s bands, which pull its lower mark down to −8.3 eV, and can pull its centre too, which comes out at −3.55 eV, so neither is given as a value.", "The highest energy at which Cs 5p holds most of the states is −8.50 eV, and the next band begins 3.05 eV above that.", "The remaining notes are on the crystal's structure and ground state.", "One compound that might be among its lowest competing phases, Nb₁₂At₂₁Br (structure by analogy, space group Pcc2, with 68 atoms in its primitive cell), went uncalculated, so the energy above the hull may be too low.", "The magnetic order is undecided, since the lowest states are too close to rank with confidence.", "A distortion to a lower symmetry shifts atoms by up to 0.01 Å, which is averaged out in the structure that is given."]}, "run_times": {"this_property": ["Our DFT code, r²SCAN+rVV10 single point with density of states (9 atoms, 7×7×7 k-mesh, 10×10×10 k-mesh for the density of states, spin-polarised): 2.9 min on 16 vCPUs (Intel Xeon)."]}}